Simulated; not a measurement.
{"material": "Fm-3m Th(100) on P4/nmm BaHI(001)", "family": "metals on semiconductors and insulators", "design": {"substrate": "BaHI", "film": "Th", "fit": 1}, "method": "One abrupt interface between two stoichiometric slabs in vacuum, at 0 K, with the film strained to the substrate. Indices are on the axes of each space group's standard setting. Each crystal was relaxed beforehand in r²SCAN+rVV10 in VASP. The learned potential PET-MAD ranked its faces and endings, and with D3 chose the arrangement, and but for magnetic metals and some other magnets set the film's thinning and inner displacements and each slab's far face, which DFT holds as they are. r²SCAN+rVV10 in our DFT code (PAW, 480 eV, dipole correction) relaxed up to 6 Å on each side of the interface, and the same atoms of each slab alone, for up to three pairs of endings. The values are those of the pair with the highest work of separation less the cost of its two cuts, which is the potential's less what the bare slabs gain in DFT. Band edges are those of the unstrained bulk crystals in HSE06, plus any spin–orbit shift from r²SCAN in VASP, lined up by the atoms' potentials in each slab's middle, and followed to the interface along any field there.", "check_against_measurements": {"summary": "The barriers were compared with published measurements on 249 pairs, whatever face was measured and with a pair's two barriers related by its measured gap, and were 0.45 eV off for electrons and 0.53 for holes (root mean square), with the largest misses on wide gaps. Their differences between two substrates under one metal beat predicting none, though for electrons only narrowly without the gaps of over 5 eV, but those between two metals on one substrate didn't: they were 0.44 eV off against 0.38, though 70% of those measured at 0.2 eV or more had the right sign. The works were compared with those of 62 pairs, mostly from liquid drops on ceramics or glass and then raised by 28% (the median by which the solid metals' calculated surface energies exceed their liquids' measured surface tensions), and were 0.76 J/m² too high on average, most of all on nitrides, SiC and diamond, and their differences were worse than predicting none (1.04 against 0.54 J/m²). The dipole is unchecked. Where two metals' barriers were calculated to differ by 0.65 eV or more, the measured difference was typically a third of that, so a ranking of metals is the calculation's, and may not hold in real contacts. The 25 electron barriers that were calculated at 0.6 eV or less, with 1.5 eV or more for holes, were 0.5 eV too low on average. About a fifth of the library was added after this comparison: most of its magnets, ordered alloys and semimetals, every crystal of over 24 atoms, and those with Pr, Nd or a noble gas. Eleven electron barriers with those metals, seven of them Cr's, were then 0.77 eV off, or 0.43 without Cr on BN, which was 2.2 eV too low. Three more were stopped unfinished.", "properties": {"electron barrier": {"bar": "missed, with an error in a change of substrate of 0.63 eV, against a bar of 0.40 and 1.31 for predicting no change", "least_change_taken_as_resolved": "0.65 eV"}, "hole barrier": {"bar": "missed, with an error in a change of substrate of 0.80 eV, against a bar of 0.40 and 1.71 for predicting no change", "least_change_taken_as_resolved": "0.8 eV"}}, "failed": {"a barrier's change between two metals on one substrate": "an error of 0.44 eV, against a bar of 0.40 and 0.38 for predicting no change", "work of separation": "an error in a change of 1.04 J/m², against a bar of 0.45 and 0.54 for predicting no change"}}, "known_limit": "Against measurements of liquid metals on crystals with a gap, this method's works of separation did worse than predicting no change. They are those of ideal, clean faces, and can be many times the measured ones, above all on diamond, SiC and nitrides.", "warnings": ["Nothing tests how far the two crystals would react in time, or whether this interface could be grown. Other faces, endings or oxygen contents can give very different values."], "substrate": {"formula": "BaHI", "space_group": "P4/nmm", "lattice_lengths_A": [4.715, 4.715, 7.7], "face": "(001)", "cells_in_the_ending": 1, "outer_planes_before_relaxing": "I, Ba at 1.3 Å, H₂ at 2.6 Å", "on_the_relaxed_bare_face": "each element's outermost atom lies at a depth of 0.0 Å for I, 1.4 Å for Ba and 2.7 Å for H", "hse06_gap_eV": 3.49, "r2scan_rvv10_gap_without_spin_orbit_coupling_eV": 3.06, "spin_orbit_coupling_included": true, "bare_ionisation_energy_eV": 6.22, "bare_electron_affinity_eV": 2.72}, "film": {"formula": "Th", "space_group": "Fm-3m", "lattice_lengths_A": [5.022, 5.022, 5.022], "face": "(100)", "cells_in_the_ending": 1, "outer_planes_before_relaxing": "Th, Th at 2.5 Å", "note": "The lattice lengths are the unstrained crystal's, and the bare levels the strained film's.", "bare_work_function_eV": 3.63}, "fit": "9 cells of Th(100) on 5 of BaHI(001), with [01-1] along [120], in 111.1 Å² and 135 atoms; the film is strained by −1.0% and −1.0% in the plane and +2.6% along its normal", "values": {"electron_barrier_eV": 0.44, "hole_barrier_eV": 3.05, "work_of_separation_J_per_m2": 0.47, "shortest_distance_across_A": 3.26, "interface_dipole_eV": 0.47}, "standard_errors": {}, "definitions": {"electron_barrier_eV": "The substrate's conduction edge less the Fermi level.", "hole_barrier_eV": "The Fermi level less the substrate's valence edge.", "work_of_separation_J_per_m2": "The energy to part the interface into two relaxed slabs, with the film still strained.", "shortest_distance_across_A": "The shortest distance between an atom of the substrate and one of the film.", "interface_dipole_eV": "How far joining raises the film's levels against the substrate's, from where a common vacuum level puts them."}, "search": ["the learned potential PET-MAD, with D3's dispersion, relaxed 32 placings, and has a work of separation of 0.49 J/m² for this one", "BaHI ends, before relaxing and in one cell of its face, in I, Ba at 1.3 Å, H₂ at 2.6 Å"], "other_endings": [], "bonding": "shortest distance across 3.26 Å (Th–I, the film's atom first); contacts within 1.17 times their covalent radii and 0.7 Å of both atoms' shortest: Th–I 11.7 per nm² at 3.26–3.76 Å", "structure": {"cell_A": [[4.715, 9.429, 0.0], [-9.429, 4.715, 0.0], [0.0, 0.0, 48.0]], "symbols": "I Ba H H Ba I I Ba H H Ba I I Ba H H Ba I I Ba H H Ba I I Ba H H Ba I I Ba H H Ba I I Ba H H Ba I I Ba H H Ba I I Ba H H Ba I I Ba H H Ba I I Ba H H Ba I I Ba H H Ba I I Ba H H Ba I I Ba H H Ba I I Ba H H Ba I Th Th Th Th Th Th Th Th Th Th Th Th Th Th Th Th Th Th Th Th Th Th Th Th Th Th Th Th Th Th Th Th Th Th Th Th Th Th Th Th Th Th Th Th Th", "substrate_atoms": 90, "positions_from_the_learned_potential_A": [[-2.36, 4.71, 7.4], [-4.71, 7.07, 8.81], [-4.71, 4.71, 10.11], [-2.36, 7.07, 10.11], [-2.36, 4.72, 11.44], [-4.71, 7.07, 12.71], [-2.36, 4.71, 15.15], [-4.71, 7.07, 16.44], [-4.71, 4.71, 17.78], [-2.36, 7.07, 17.78], [-2.36, 4.71, 19.11], [-4.71, 7.07, 20.41], [-2.36, 4.71, 22.85], [-4.72, 7.07, 24.05], [-4.72, 4.67, 25.4], [-2.31, 7.07, 25.41], [-2.37, 4.71, 26.64], [-4.72, 7.08, 27.8], [-2.36, 9.43, 7.4], [-4.71, 11.79, 8.81], [-4.71, 9.43, 10.11], [-2.36, 11.78, 10.11], [-2.36, 9.43, 11.44], [-4.71, 11.79, 12.71], [-2.36, 9.43, 15.15], [-4.71, 11.79, 16.44], [-4.71, 9.43, 17.78], [-2.36, 11.79, 17.78], [-2.36, 9.43, 19.11], [-4.71, 11.79, 20.41], [-2.36, 9.43, 22.85], [-4.72, 11.8, 24.04], [-4.71, 9.48, 25.41], [-2.36, 11.78, 25.44], [-2.34, 9.42, 26.65], [-4.68, 11.79, 28.06], [-7.07, 4.71, 7.4], [-0.0, 2.36, 8.81], [-4.71, 14.14, 10.11], [-7.08, 7.07, 10.11], [-7.08, 4.72, 11.44], [-0.0, 2.36, 12.71], [-7.07, 4.71, 15.15], [-0.0, 2.36, 16.44], [0.0, 0.0, 17.78], [-7.07, 7.07, 17.78], [-7.07, 4.71, 19.11], [-0.0, 2.36, 20.41], [-7.07, 4.71, 22.85], [-0.02, 2.35, 24.04], [4.69, 9.43, 25.45], [-7.12, 7.08, 25.4], [-7.08, 4.72, 26.64], [0.0, 2.38, 28.06], [2.36, 4.71, 7.4], [-0.0, 7.07, 8.81], [0.0, 4.71, 10.11], [2.35, 7.07, 10.11], [2.35, 4.72, 11.44], [-0.0, 7.07, 12.71], [2.36, 4.71, 15.15], [-0.0, 7.07, 16.44], [-0.0, 4.71, 17.78], [2.36, 7.07, 17.78], [2.36, 4.71, 19.11], [-0.0, 7.07, 20.41], [2.36, 4.71, 22.85], [0.01, 7.08, 24.04], [0.0, 4.71, 25.44], [2.36, 7.09, 25.46], [-7.06, 9.44, 26.64], [0.01, 7.03, 28.06], [2.36, 9.43, 7.4], [-4.71, 2.36, 8.81], [0.0, 9.43, 10.11], [-2.36, 2.35, 10.11], [2.35, 9.43, 11.44], [0.0, 11.79, 12.71], [2.36, 9.43, 15.15], [0.0, 11.79, 16.44], [-0.0, 9.43, 17.78], [-2.36, 2.36, 17.78], [2.36, 9.43, 19.11], [0.0, 11.79, 20.41], [2.36, 9.43, 22.85], [0.0, 11.77, 24.04], [0.02, 9.42, 25.46], [-2.36, 2.33, 25.46], [2.36, 9.43, 26.77], [-0.03, 11.79, 28.06], [-6.27, 3.9, 40.6], [-3.9, 4.68, 38.23], [-6.25, 3.89, 35.78], [-3.68, 4.65, 33.34], [-6.01, 3.74, 30.99], [-4.7, 7.04, 40.6], [-2.33, 7.83, 38.23], [-4.68, 7.03, 35.78], [-2.29, 8.03, 33.33], [-4.67, 7.02, 31.09], [-3.13, 10.18, 40.6], [-0.76, 10.97, 38.23], [-3.11, 10.18, 35.78], [-0.68, 11.08, 33.4], [-3.39, 10.35, 30.97], [-3.13, 2.33, 40.6], [-0.76, 3.11, 38.23], [-3.11, 2.32, 35.78], [-0.64, 2.97, 33.39], [-2.58, 2.48, 30.68], [-1.55, 5.47, 40.6], [0.81, 6.26, 38.23], [-1.54, 5.46, 35.78], [0.72, 6.34, 33.4], [-1.38, 5.73, 30.98], [0.02, 8.61, 40.6], [2.39, 9.4, 38.23], [0.03, 8.61, 35.78], [2.34, 9.4, 33.15], [-0.14, 9.21, 30.66], [0.02, 0.76, 40.6], [-7.04, 6.26, 38.23], [0.03, 0.75, 35.78], [-7.04, 6.06, 33.34], [-9.28, 4.93, 30.68], [1.59, 3.9, 40.6], [-5.47, 9.4, 38.23], [1.6, 3.89, 35.78], [-5.66, 9.42, 33.34], [1.45, 3.65, 30.98], [3.16, 7.04, 40.6], [-3.9, 12.54, 38.23], [3.17, 7.03, 35.78], [-4.03, 12.46, 33.39], [2.59, 6.92, 30.68]], "relaxed_positions_A": [[-2.36, 4.71, 7.4], [-4.71, 7.07, 8.81], [-4.71, 4.71, 10.11], [-2.36, 7.07, 10.11], [-2.36, 4.72, 11.44], [-4.71, 7.07, 12.71], [-2.36, 4.71, 15.15], [-4.71, 7.07, 16.44], [-4.71, 4.71, 17.78], [-2.36, 7.07, 17.78], [-2.36, 4.71, 19.11], [-4.71, 7.07, 20.41], [-2.36, 4.71, 22.85], [-4.71, 7.07, 24.14], [-4.72, 4.66, 25.46], [-2.3, 7.06, 25.46], [-2.37, 4.7, 26.79], [-4.72, 7.07, 27.79], [-2.36, 9.43, 7.4], [-4.71, 11.79, 8.81], [-4.71, 9.43, 10.11], [-2.36, 11.78, 10.11], [-2.36, 9.43, 11.44], [-4.71, 11.79, 12.71], [-2.36, 9.43, 15.15], [-4.71, 11.79, 16.44], [-4.71, 9.43, 17.78], [-2.36, 11.79, 17.78], [-2.36, 9.43, 19.11], [-4.71, 11.79, 20.41], [-2.36, 9.43, 22.85], [-4.71, 11.79, 24.13], [-4.71, 9.48, 25.46], [-2.36, 11.79, 25.5], [-2.34, 9.41, 26.79], [-4.69, 11.82, 28.15], [-7.07, 4.71, 7.4], [-0.0, 2.36, 8.81], [-4.71, 14.14, 10.11], [-7.08, 7.07, 10.11], [-7.08, 4.72, 11.44], [0.0, 2.36, 12.71], [-7.07, 4.71, 15.15], [0.0, 2.36, 16.44], [0.0, 0.0, 17.78], [-7.07, 7.07, 17.78], [-7.07, 4.71, 19.11], [0.0, 2.36, 20.41], [-7.07, 4.71, 22.85], [-0.01, 2.36, 24.13], [4.71, 9.43, 25.49], [-7.13, 7.08, 25.46], [-7.08, 4.73, 26.79], [-0.04, 2.37, 28.16], [2.36, 4.71, 7.4], [-0.0, 7.07, 8.81], [0.0, 4.71, 10.11], [2.35, 7.07, 10.11], [2.35, 4.72, 11.44], [0.0, 7.07, 12.71], [2.36, 4.71, 15.15], [0.0, 7.07, 16.44], [0.0, 4.71, 17.78], [2.36, 7.07, 17.78], [2.36, 4.71, 19.11], [0.0, 7.07, 20.41], [2.36, 4.71, 22.85], [0.01, 7.07, 24.13], [-0.0, 4.71, 25.5], [2.36, 7.08, 25.49], [-7.06, 9.44, 26.79], [0.04, 7.05, 28.14], [2.36, 9.43, 7.4], [-4.71, 2.36, 8.81], [0.0, 9.43, 10.11], [-2.36, 2.35, 10.11], [2.35, 9.43, 11.44], [0.0, 11.79, 12.71], [2.36, 9.43, 15.15], [0.0, 11.79, 16.44], [0.0, 9.43, 17.78], [-2.36, 2.36, 17.78], [2.36, 9.43, 19.11], [0.0, 11.79, 20.41], [2.36, 9.43, 22.85], [-0.0, 11.78, 24.13], [0.01, 9.42, 25.49], [-2.36, 2.35, 25.49], [2.36, 9.43, 26.81], [-0.01, 11.74, 28.15], [-6.28, 3.91, 40.87], [-3.91, 4.7, 38.5], [-6.27, 3.9, 36.05], [-3.82, 4.7, 33.56], [-6.08, 3.77, 31.08], [-4.71, 7.06, 40.87], [-2.34, 7.84, 38.5], [-4.69, 7.05, 36.05], [-2.34, 7.92, 33.56], [-4.68, 7.04, 31.04], [-3.14, 10.2, 40.87], [-0.77, 10.98, 38.5], [-3.12, 10.19, 36.05], [-0.68, 11.05, 33.52], [-3.33, 10.34, 31.07], [-3.14, 2.34, 40.87], [-0.77, 3.13, 38.5], [-3.12, 2.33, 36.05], [-0.7, 3.03, 33.51], [-2.67, 2.54, 30.82], [-1.57, 5.48, 40.87], [0.8, 6.27, 38.5], [-1.55, 5.48, 36.05], [0.74, 6.35, 33.51], [-1.4, 5.68, 31.07], [0.01, 8.63, 40.87], [2.38, 9.41, 38.5], [0.02, 8.62, 36.05], [2.37, 9.41, 33.35], [-0.18, 9.1, 30.81], [0.01, 0.77, 40.87], [-7.05, 6.27, 38.5], [0.02, 0.76, 36.05], [-7.05, 6.18, 33.56], [-9.22, 5.01, 30.82], [1.58, 3.91, 40.87], [-5.48, 9.41, 38.5], [1.59, 3.9, 36.05], [-5.57, 9.4, 33.56], [1.45, 3.72, 31.08], [3.15, 7.06, 40.87], [-3.91, 12.55, 38.5], [3.16, 7.05, 36.05], [-4.01, 12.49, 33.51], [2.68, 6.86, 30.81]], "largest_force_eV_per_A": 0.064}, "run_times": ["structure search with the learned potential PET-MAD and D3 (135 atoms): 112 s on 16 vCPUs (Intel Xeon).", "r²SCAN+rVV10 potentials and edges of a bulk crystal in our DFT code (6 atoms): 5 s on 16 vCPUs (Intel Xeon).", "HSE06 band edges of a bulk crystal in our DFT code (6 atoms): 8 s on 16 vCPUs (AMD EPYC).", "r²SCAN+rVV10 relaxation of a slab in our DFT code, 2 runs (90 to 135 atoms): 60 to 918 s each on 16 vCPUs (AMD EPYC).", "r²SCAN+rVV10 single point of a slab in our DFT code (135 atoms): 268 s on 60 vCPUs (Intel Xeon).", "r²SCAN+rVV10 single point of a slab in our DFT code (90 atoms): 256 s on 16 vCPUs (Intel Xeon).", "r²SCAN+rVV10 relaxation of a slab in our DFT code (45 atoms): 523 s on 16 vCPUs (AMD EPYC).", "r²SCAN+rVV10 single point of a slab in our DFT code (45 atoms): 207 s on 16 vCPUs (AMD EPYC)."]}